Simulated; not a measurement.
{"formula": "Ca3PN", "space_group": "Pnma", "property": "orbital make-up of the electronic states", "method": {"name": "r²SCAN, with Löwdin's projections of the states", "program": "our DFT code", "known_error": "In our tests on 61 crystals, our DFT code and VASP agreed within 0.05 eV on a centre and 1 point on a share nine times in ten, but another choice of orbitals often changes a share by 10 to 60% of itself, and typically moves a centre by 0.1 eV, or by 0.3 for an early metal's d and 0.7 for a metal's p."}, "notes": ["Our DFT code projects the states on free atoms' orbitals, made orthogonal by Löwdin's method, and our own script averages over energy, so counts and shares are approximate.", "A shell's centre is the mean energy of the middle 80% of its filled states, over all its element's atoms, and its marks are the means around their 10% and 90% points. Its count includes its share of the bonds, so a formally empty shell has one too.", "What a shell has below the lowest energy that is counted, as in the 2s bands of N, O and F, is left out, so its count can be short.", "Energies are from the valence-band top, and states are counted down to −12 eV. A shell may have gaps between its marks, so its centre is a mean and needn't be a level. Weight in a distant band can pull a mark far out, and the centre too.", "The shares of the highest filled and the lowest empty state are means over any states that are degenerate with them. Those within 0.3 eV can differ, since a flatter band nearby can outweigh that state.", "The rest of the states lies in shells that aren't named, such as most elements' outer s, or in no orbital, as between the atoms. Most metals' empty p shells aren't projected on, so their neighbours' counts and shares take in part of that weight.", "The empty d shell of Ca is projected on for the shares, and not for the counts.", "The d shell of Ca is wide enough to take in part of the neighbours' states, so its weight in the filled states can be too high.", "The remaining notes are on the crystal's structure and ground state.", "The gap in r²SCAN is typically 20 to 30% too narrow, by our tests."], "values": {"filled_shells": {"P 3p": {"electrons_per_atom": 4.9, "centre_eV": -1.55, "lower_mark_eV": -2.5, "upper_mark_eV": -0.8}, "N 2p": {"electrons_per_atom": 4.9, "centre_eV": -1.12, "lower_mark_eV": -2.2, "upper_mark_eV": -0.5}}, "shares_within_0.3_eV_of_the_valence_band_top_percent": {"N 2p": 63, "P 3p": 20, "Ca 3d": 13, "the rest": 4}, "shares_within_0.3_eV_of_the_conduction_band_bottom_percent": {"Ca 3d": 84, "P 3p": 1, "the rest": 15}, "shares_of_the_highest_filled_state_percent": {"N 2p": 64, "P 3p": 25, "Ca 3d": 8, "the rest": 3}, "shares_of_the_lowest_empty_state_percent": {"Ca 3d": 86, "the rest": 14}}, "structure": {"cell": {"a": 6.701, "b": 9.403, "c": 6.616}, "sites": [["Ca", "4c", 0.0183, 0.25, 0.0653], ["Ca", "8d", 0.2089, 0.0345, 0.7087], ["P", "4c", 0.4628, 0.25, 0.9929], ["N", "4a", 0, 0, 0]], "relaxed_in": "r²SCAN", "starting_structure": "a guess, made by putting other elements into another crystal's structure, and relaxing or resizing it with learned potentials"}, "ground_state": {"method": "r²SCAN", "program": "our DFT code", "energy_above_hull_meV_per_atom": 0, "magnetic_order": "none"}, "run_times": {"this_property": ["Our DFT code, r²SCAN single point with density of states, 2 runs (20 atoms, 48 k-points, 486-point k-mesh for the density of states): 34 to 37 s each on 16 vCPUs (AMD EPYC).", "Of these, the runs added for the analysis of the shells (methods run: r²SCAN) used 9.9 vCPU-minutes.", "Of these, the runs added for the analysis of the band edges (methods run: r²SCAN) used 9.1 vCPU-minutes.", "A calculation may also rest on runs that weren't added for it."]}}